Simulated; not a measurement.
{"film": "amorphous Ga–Zn oxide (Ga:Zn = 1:1)", "defect": "one added Cl", "series": "Added Cl atoms in amorphous Ga–Zn oxide (Ga:Zn = 1:1), from site to site", "method": "Plane-wave PAW DFT in our DFT code, at the one k-point (¼, ¼, ¼) and at the film's own fixed lattice. r²SCAN found the structures, with the middle of a smooth cutoff at 330 eV in the searches and then at 540 eV. HSE06, DD-PBE0 and HISS are single points at those structures, at 510 eV. DD-PBE0 has 1/ε∞ = 0.306 of exact exchange, by the film's calculated ε∞, and HISS is a double range-separated hybrid. An even number of electrons was relaxed without spin, and then tested for a lower magnetic state in r²SCAN, but not in the hybrids. \"HSE06, relaxed\" is no single point, but has each structure converged again in HSE06. At each charge DFT relaxed starting structures about the site. Where a first round of those gave a form of the wanted sort, with an even number of electrons, a learned potential proposed more. The lowest form of that sort was taken, which needn't be the lowest in the cell. Where hops were searched, it then settled, step by step, into any lower minimum that it reaches with its charge kept, either over less than 0.2 eV or, if that minimum is no hop away, by a way no higher than its lowest hop. The film wasn't annealed about it. Only the ion Cl⁻ was searched, between the film's atoms or in the place of an O that it pushes out. The first starts lay within about 3.5 Å of the chosen O, and were followed wherever they relaxed to. A hop moves the defect by over 1.5 Å, or changes which anions are bonded to each other. It keeps its charge all the way, and in r²SCAN has a barrier back of at least 0.15 eV. Ways on which the charge leaves for a band weren't aimed at, and don't count. A move of under 2.5 Å counts only if the ion both loses a metal and gains one. Changing places with an O was hardly searched. A hop may only cross the void that it's in, and leaving that can take several times as much, so the lowest doesn't show how mobile it is. A hop's barrier is r²SCAN's highest saddle over the start, with no zero-point energy or correction for images. Where it has several, those within 0.1 eV of that one were tested too, and some lower ones, as where its prefactor is large. Its rate adds the waiting time over any of them that lengthens the wait by a quarter or more in some method. An untested one may still be the slowest. A rate is along that one way, and counts no time in any minimum but the start. A hop's end may fall further. A single hop may be undone, so these aren't the activation energies of diffusion. Climbing-image nudged elastic bands (NEBs) ran towards the likeliest neighbouring minima. A saddle was sought at each hump, and any that converged was relaxed down both sides, until saddles, or NEBs with no hump, joined the two ends, or a few rounds had run. The lowest hops found are given, with each sort of end in turn. Rates are from harmonic transition-state theory with quantum modes and no thermal expansion, times Skodje and Truhlar's tunnelling factor for a parabolic barrier. A prefactor is one saddle's rate divided by exp(−barrier/kT), so it includes the zero-point energy, which the barrier leaves out. Every method's rate has r²SCAN's prefactor, in which any other mode within 15 cm⁻¹ of zero counts as 15. The modes are the whole cell's, at the lower cutoff. Structures and charges are r²SCAN's. A way that was still unjoined after a few rounds of NEBs was dropped, unless those put it under every joined hop, in which case more were run. In, Ga and Zn count as bonded to O, F or N within 2.65, 2.35 and 2.5 Å, and to Cl within 0.35 more. Two anions are bonded within 2.1 Å, or 2.3 with Cl. A metal's count of O leaves out an added O₂. Its bond to O is broken or made if it passes that length by 0.15 Å on both sides.", "film's_making": "The film is modelled by 8 cubic, periodic and stoichiometric cells of 162 atoms, with no surface and no hydrogen of their own. A learned potential cooled each from a melt, at 10 K/ps from 1,900 to 700 K, at no pressure. r²SCAN relaxed the cells to zero pressure, though a cube keeps a shear stress of about 1 GPa, and aged them: it put a vacancy (neutral, and +2) or a proton at each O, or a hydride beside each metal atom, relaxed, undid that and relaxed again, and kept any form that was over 0.04 eV lower with no O–O or metal–metal bond. A wider search can still find lower ones. A sputtered or ALD film isn't made so, and its structure may differ.", "known_errors": "At 14 sites of seven such defects in two compositions, r²SCAN's search was repeated with about twice the starts and paths. Two, of F and Cl in an O's place, found lower starts and hadn't ended. Of the others' 14 lowest barriers, eight stayed within 0.05 eV, and six fell, by 3 to 23%, so a lower hop is often missed. Converged again in cells four times as large, in r²SCAN at the lower cutoff, 13 barriers moved by 0.06 eV (root mean square; 4% of their mean), and one of them by about 20%. Another, which moves 26 atoms, didn't converge there. At the same structures, 94 r²SCAN barriers, none of them O₂'s, differed in VASP by 0.05 eV (root mean square; 4% of their mean), and the oxide ion's by 9%. Against the RPA at the same structures, 131 barriers of F, Cl, N₂ and the oxide ion differed by 8% in r²SCAN, 4% in HSE06, 5% in DD-PBE0 and 14% in HISS (root mean squares, over their mean of 1.3 eV). These defects' prefactors weren't tested, and nor was the harmonic approximation.", "lab_check": "We know of no measured barrier or rate that is surely this defect's, so these values are unchecked.", "cell": {"atoms": "Ga36 Zn36 O90", "side_Å": 12.53, "film's_density_g/cm³": 5.17}, "site": "cell 2, site 115, an O that was chosen at random, apart from its cell's others", "charges": [{"charge": "−1", "start": {"it_is": "a chloride ion", "its_anions": [{"atom": "Cl", "its_metals_(and_how_many_O_each_has)": "Zn at 2.27 Å (3 O), Zn at 2.59 Å (3 O), Zn at 2.73 Å (4 O)", "Bader_charge_e": -0.67}]}, "search": "21 relaxations at neighbouring places, 20 NEBs and 2 saddles, some of which may be the same", "hops": [{"hop": "Cl moves to another place", "its_move_Å": 2.63, "its_metals": {"kept": "Zn", "lost": "Zn2", "gained": "Ga2"}, "saddles_on_the_way": 2, "film's_change": {"furthest_move": "O by 3.00 Å", "move_over_0.5_Å": "5 O, 1 Cl, 5 Zn and 1 Ga", "bonds_broken": "2 Ga–O and 4 Zn–O", "bonds_made": "2 Ga–O and 6 Zn–O"}, "saddle": {"its_unstable_mode_moves_most": "Zn", "its_anions": [{"atom": "Cl", "its_metals_(and_how_many_O_each_has)": "Ga at 2.29 Å (3 O), Zn at 2.51 Å (3 O), Zn at 2.56 Å (3 O)", "Bader_charge_e": -0.66}], "moving_O's_metals": "Ga at 1.82 Å (3 O), Zn at 1.92 Å (3 O), Zn at 1.99 Å (4 O)", "atoms_within_3.5_Å_of_the_moving_O_xyz": "O 0.00 0.00 0.00; Ga 1.77 0.37 0.23; Zn -0.85 -1.35 1.07; Zn -1.55 -0.09 -1.25; Zn -0.70 2.57 0.03; O -2.53 -0.96 0.26; O 2.45 0.53 -1.42; Cl 1.26 2.13 1.60; O -2.10 1.85 -1.07; O 0.34 -2.31 2.04; O 2.79 -0.45 1.46; O -0.98 0.03 -3.03", "imaginary_wavenumber_cm⁻¹": 80}, "end": {"it_is": "a chloride ion", "its_anions": [{"atom": "Cl", "its_metals_(and_how_many_O_each_has)": "Ga at 2.31 Å (3 O), Ga at 2.58 Å (4 O), Zn at 2.67 Å (4 O)", "Bader_charge_e": -0.69}]}, "end_over_the_start_eV": {"r²SCAN": 2.34, "HSE06": 2.44, "DD-PBE0": 2.51, "HISS": 2.68, "HSE06, relaxed": 2.44}, "barrier_eV": {"r²SCAN": 2.79, "HSE06": 2.86, "DD-PBE0": 2.9, "HISS": 2.99, "HSE06, relaxed": 2.86}, "barrier's_range_across_methods": {"eV": 0.2, "percent_of_their_mean": 7}, "repeats": [{"method": "Exact exchange with RPA correlation in our DFT code, on r²SCAN's orbitals, with a screening cutoff of 200 eV and at the same k-point and structures. The program warns of so coarse a mesh, but in one InGaZnO₄ cell a 2×2×2 one moved a level and two barriers of vacancies or H by under 0.01 eV (about 1% of a barrier).", "barrier_eV": 2.96}, {"method": "r²SCAN in VASP 6.6.1, with its usual PAW potentials (In_d, Ga_d, Zn, O and Cl), at 600 eV and at the same k-point and structures. Where a filled level lies within 0.5 eV of the conduction edge, the lower of a singlet and a triplet is taken. A charged cell's PBEsol start warns of BRMIX, as it begins from neutral atoms.", "barrier_eV": 2.8}], "zero-point_change_eV": 0.01, "rates": {"100 °C": {"prefactor_THz": 6.9, "log10_of_the_rate_per_second": {"r²SCAN": -24.9, "HSE06": -25.8, "DD-PBE0": -26.3, "HISS": -27.5, "HSE06, relaxed": -25.8}, "range_in_decades": 2.6}, "250 °C": {"prefactor_THz": 7.5, "log10_of_the_rate_per_second": {"r²SCAN": -14.0, "HSE06": -14.7, "DD-PBE0": -15.0, "HISS": -15.9, "HSE06, relaxed": -14.7}, "range_in_decades": 1.9}, "400 °C": {"prefactor_THz": 7.9, "log10_of_the_rate_per_second": {"r²SCAN": -8.0, "HSE06": -8.5, "DD-PBE0": -8.8, "HISS": -9.5, "HSE06, relaxed": -8.5}, "range_in_decades": 1.5}}}]}], "note_on_the_runs": "A run of rough relaxations has up to four, with the time of all and the steps of the longest.", "run_times": ["rough r²SCAN relaxations of a search, in our DFT code, 6 runs (163 atoms): 106 to 1,312 s each on 4 vCPUs (AMD EPYC, Intel Xeon).", "rough r²SCAN bands, with their saddles and descents, in our DFT code, 20 runs (163 atoms): 540 to 4,336 s each on 4 vCPUs (AMD EPYC, AMD EPYC 9755, Intel Xeon).", "r²SCAN saddle search and single point, in our DFT code (163 atoms): 248 s on 8 vCPUs (AMD EPYC 9755).", "single points in HSE06, DD-PBE0, HISS, with the search for lower states, in our DFT code, 2 runs (163 atoms): 37 to 38 s each on one H100.", "HSE06 saddle search and single point, in our DFT code (163 atoms): 30 s on one H100.", "r²SCAN relaxation and single point, in our DFT code (163 atoms): 203 s on 8 vCPUs (AMD EPYC 9755).", "HSE06 relaxation and single point, in our DFT code (163 atoms): 22 s on one H100.", "the whole cell's rough r²SCAN force constants, by finite differences, in our DFT code, 2 runs (163 atoms): 165 to 179 s each on one H100.", "single point with r²SCAN, then the RPA, in our DFT code, 2 runs (163 atoms): 76 to 78 s each on one H100."]}